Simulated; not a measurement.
{"material": "Fm-3m Co₂MnSi(111) on P-3m1 TiS₂(0001)", "family": "metals on semiconductors and insulators", "design": {"substrate": "TiS2", "film": "Co2MnSi", "fit": 1}, "method": "One abrupt interface between two stoichiometric slabs in vacuum, at 0 K, with the film strained to the substrate. Indices are on the axes of each space group's standard setting. Each crystal was relaxed beforehand in r²SCAN+rVV10 in VASP. The learned potential PET-MAD ranked its faces and endings, and with D3 chose the arrangement, and but for magnetic metals and some other magnets set the film's thinning and inner displacements and each slab's far face, which DFT holds as they are. r²SCAN+rVV10 in our DFT code (PAW, 480 eV, dipole correction) relaxed up to 6 Å on each side of the interface, and the same atoms of each slab alone, for up to three pairs of endings. The values are those of the pair with the highest work of separation less the cost of its two cuts, which is the potential's less what the bare slabs gain in DFT. Band edges are those of the unstrained bulk crystals in HSE06, plus any spin–orbit shift from r²SCAN in VASP, lined up by the atoms' potentials in each slab's middle, and followed to the interface along any field there.", "check_against_measurements": {"summary": "The barriers were compared with published measurements on 249 pairs, whatever face was measured and with a pair's two barriers related by its measured gap, and were 0.45 eV off for electrons and 0.53 for holes (root mean square), with the largest misses on wide gaps. Their differences between two substrates under one metal beat predicting none, though for electrons only narrowly without the gaps of over 5 eV, but those between two metals on one substrate didn't: they were 0.44 eV off against 0.38, though 70% of those measured at 0.2 eV or more had the right sign. The works were compared with those of 62 pairs, mostly from liquid drops on ceramics or glass and then raised by 28% (the median by which the solid metals' calculated surface energies exceed their liquids' measured surface tensions), and were 0.76 J/m² too high on average, most of all on nitrides, SiC and diamond, and their differences were worse than predicting none (1.04 against 0.54 J/m²). The dipole is unchecked. Where two metals' barriers were calculated to differ by 0.65 eV or more, the measured difference was typically a third of that, so a ranking of metals is the calculation's, and may not hold in real contacts. The 25 electron barriers that were calculated at 0.6 eV or less, with 1.5 eV or more for holes, were 0.5 eV too low on average. About a fifth of the library was added after this comparison: most of its magnets, ordered alloys and semimetals, every crystal of over 24 atoms, and those with Pr, Nd or a noble gas. Eleven electron barriers with those metals, seven of them Cr's, were then 0.77 eV off, or 0.43 without Cr on BN, which was 2.2 eV too low. Three more were stopped unfinished.", "properties": {"electron barrier": {"bar": "missed, with an error in a change of substrate of 0.63 eV, against a bar of 0.40 and 1.31 for predicting no change", "least_change_taken_as_resolved": "0.65 eV"}, "hole barrier": {"bar": "missed, with an error in a change of substrate of 0.80 eV, against a bar of 0.40 and 1.71 for predicting no change", "least_change_taken_as_resolved": "0.8 eV"}}, "failed": {"a barrier's change between two metals on one substrate": "an error of 0.44 eV, against a bar of 0.40 and 0.38 for predicting no change", "work of separation": "an error in a change of 1.04 J/m², against a bar of 0.45 and 0.54 for predicting no change"}}, "known_limit": "Against measurements of liquid metals on crystals with a gap, this method's works of separation did worse than predicting no change. They are those of ideal, clean faces, and can be many times the measured ones, above all on diamond, SiC and nitrides.", "warnings": ["Nothing tests how far the two crystals would react in time, or whether this interface could be grown. Other faces, endings or oxygen contents can give very different values."], "caution": "Some of these results are doubtful; see the notes after them.", "substrate": {"formula": "TiS2", "space_group": "P-3m1", "lattice_lengths_A": [3.412, 3.412, 5.724], "face": "(0001)", "cells_in_the_ending": 1, "outer_planes_before_relaxing": "S, Ti at 1.4 Å, S at 2.8 Å", "on_the_relaxed_bare_face": "each element's outermost atom lies at a depth of 0.0 Å for S and 1.4 Å for Ti", "hse06_gap_eV": 0.61, "r2scan_rvv10_gap_without_spin_orbit_coupling_eV": 0.12, "spin_orbit_coupling_included": false, "bare_ionisation_energy_eV": 6.28, "bare_electron_affinity_eV": 5.67}, "film": {"formula": "Co2MnSi", "space_group": "Fm-3m", "lattice_lengths_A": [5.573, 5.573, 5.573], "face": "(111)", "cells_in_the_ending": 1, "outer_planes_before_relaxing": "Co, Mn at 0.8 Å, Co at 1.6 Å, Si at 2.4 Å", "on_the_relaxed_bare_face": "each element's outermost atom lies at a depth of 0.0 Å for Co, 0.8 Å for Mn and 2.3 Å for Si", "note": "The lattice lengths are the unstrained crystal's, and the bare levels the strained film's.", "bare_work_function_eV": 3.94}, "fit": "3 cells of Co₂MnSi(111) on 4 of TiS₂(0001), with [11-2] along [11-20], in 40.3 Å² and 96 atoms; the film is strained by +0.0% and +0.0% in the plane and +0.0% along its normal", "values": {"electron_barrier_eV": 0.23, "hole_barrier_eV": 0.38, "work_of_separation_J_per_m2": 2.38, "shortest_distance_across_A": 2.04, "interface_dipole_eV": -1.96}, "standard_errors": {"electron_barrier_eV": 0.2, "hole_barrier_eV": 0.2, "interface_dipole_eV": 0.2}, "definitions": {"electron_barrier_eV": "The substrate's conduction edge less the Fermi level.", "hole_barrier_eV": "The Fermi level less the substrate's valence edge.", "work_of_separation_J_per_m2": "The energy to part the interface into two relaxed slabs, with the film still strained.", "shortest_distance_across_A": "The shortest distance between an atom of the substrate and one of the film.", "interface_dipole_eV": "How far joining raises the film's levels against the substrate's, from where a common vacuum level puts them.", "standard_errors": "Rough allowances for tied endings, a field in a slab, charge in r²SCAN's bands or a semimetal's gap on the k-mesh. They aren't statistical, and leave out the method's own error."}, "search": ["the learned potential PET-MAD, with D3's dispersion, relaxed 30 placings of 3 pairs of endings, and has a work of separation of 2.27 J/m² for this one", "TiS₂ ends, before relaxing and in one cell of its face, in S, Ti at 1.4 Å, S at 2.8 Å", "Co₂MnSi ends, before relaxing and in one cell of its face, in Co, Mn at 0.8 Å, Co at 1.6 Å, Si at 2.4 Å", "the potential has no spin, and was given Ni in place of Co", "in the search, ferromagnetic Co₂MnSi kept its bulk's structure throughout"], "other_endings": ["in the same DFT with Co₂MnSi ending in Mn, Co at 0.8 Å, Si at 1.6 Å, Co at 2.4 Å, which ranks 0.37 J/m² behind: electron barrier 0.23 eV, hole barrier 0.39 eV, dipole −1.76 eV and work of separation 1.92 J/m², with a bare work function of 4.14 eV for Co₂MnSi and Mn–S nearest across (its joined cell's furthest atom, of S, moved 0.44 Å; less sure, for charge in r²SCAN's own bands)"], "bonding": "shortest distance across 2.04 Å (Co–S, the film's atom first); contacts within 1.17 times their covalent radii and 0.7 Å of both atoms' shortest: Co–S 17.4 per nm² at 2.04–2.42 Å, Mn–S 7.4 per nm² at 2.42–2.54 Å, Co–Ti 2.5 per nm² at 2.86 Å", "structure": {"cell_A": [[6.824, 0.0, 0.0], [-3.412, 5.91, 0.0], [0.0, 0.0, 48.0]], "symbols": "S Ti S S Ti S S Ti S S Ti S S Ti S S Ti S S Ti S S Ti S S Ti S S Ti S S Ti S S Ti S S Ti S S Ti S S Ti S S Ti S Si Co Mn Co Si Co Mn Co Si Co Mn Co Si Co Mn Co Si Co Mn Co Si Co Mn Co Si Co Mn Co Si Co Mn Co Si Co Mn Co Si Co Mn Co Si Co Mn Co Si Co Mn Co", "substrate_atoms": 48, "positions_from_the_learned_potential_A": [[1.7, 0.98, 7.19], [3.41, 5.9, 8.6], [-0.0, 1.97, 10.01], [1.71, 0.98, 12.92], [0.0, 0.0, 14.32], [-0.0, 1.97, 15.73], [1.71, 0.98, 18.64], [0.0, 0.0, 20.05], [-0.0, 1.97, 21.45], [1.68, 1.03, 24.28], [-3.35, 5.87, 25.65], [0.07, 2.02, 27.37], [-0.0, 3.93, 7.19], [5.11, 2.94, 8.6], [-1.71, 4.92, 10.01], [-0.0, 3.94, 12.92], [-1.71, 2.96, 14.32], [-1.71, 4.93, 15.73], [-0.0, 3.94, 18.64], [-1.71, 2.96, 20.05], [-1.71, 4.93, 21.45], [-0.05, 3.9, 24.38], [-1.69, 2.96, 25.82], [-1.95, 4.82, 27.38], [5.12, 0.98, 7.19], [-0.0, 5.9, 8.6], [3.41, 1.97, 10.01], [5.12, 0.98, 12.92], [3.41, -0.0, 14.32], [3.41, 1.97, 15.73], [5.12, 0.98, 18.64], [3.41, -0.0, 20.05], [3.41, 1.97, 21.45], [5.14, 1.04, 24.33], [3.42, 0.09, 25.56], [3.45, 1.75, 27.37], [3.41, 3.93, 7.19], [1.7, 2.94, 8.6], [1.7, 4.92, 10.01], [3.41, 3.94, 12.92], [1.71, 2.96, 14.32], [1.71, 4.93, 15.73], [3.41, 3.94, 18.64], [1.71, 2.96, 20.05], [1.71, 4.93, 21.45], [3.45, 3.88, 24.38], [1.68, 2.93, 25.75], [1.67, 5.02, 26.84], [1.75, 4.56, 40.81], [2.88, 2.59, 40.0], [4.02, 4.56, 39.2], [1.75, 4.56, 38.4], [2.88, 2.59, 37.59], [4.02, 4.56, 36.79], [1.75, 4.56, 35.98], [2.88, 2.59, 35.18], [4.02, 4.56, 34.37], [1.75, 4.56, 33.57], [2.88, 2.59, 32.76], [4.02, 4.56, 31.96], [1.75, 4.56, 31.15], [2.88, 2.59, 30.35], [4.02, 4.56, 29.55], [1.75, 4.56, 28.74], [1.75, 0.62, 40.81], [-0.53, 4.56, 40.0], [4.02, 0.62, 39.2], [1.75, 0.62, 38.4], [-0.53, 4.56, 37.59], [4.02, 0.62, 36.79], [1.75, 0.62, 35.98], [-0.53, 4.56, 35.18], [4.02, 0.62, 34.37], [1.75, 0.62, 33.57], [-0.53, 4.56, 32.76], [4.02, 0.62, 31.96], [1.75, 0.62, 31.15], [-0.53, 4.56, 30.35], [4.02, 0.62, 29.55], [1.75, 0.62, 28.74], [5.16, 2.59, 40.81], [6.3, 0.62, 40.0], [0.61, 2.59, 39.2], [5.16, 2.59, 38.4], [6.3, 0.62, 37.59], [0.61, 2.59, 36.79], [5.16, 2.59, 35.98], [6.3, 0.62, 35.18], [0.61, 2.59, 34.37], [5.16, 2.59, 33.57], [6.3, 0.62, 32.76], [0.61, 2.59, 31.96], [5.16, 2.59, 31.15], [6.3, 0.62, 30.35], [0.61, 2.59, 29.55], [5.16, 2.59, 28.74]], "relaxed_positions_A": [[1.7, 0.98, 7.19], [3.41, 5.9, 8.6], [-0.0, 1.97, 10.01], [1.71, 0.98, 12.92], [0.0, 0.0, 14.32], [0.0, 1.97, 15.73], [1.71, 0.98, 18.64], [0.0, 0.0, 20.05], [0.0, 1.97, 21.45], [1.66, 0.99, 24.38], [-3.42, 5.87, 25.73], [0.03, 1.96, 27.31], [-0.0, 3.93, 7.19], [5.11, 2.94, 8.6], [-1.71, 4.92, 10.01], [0.0, 3.94, 12.92], [-1.71, 2.96, 14.32], [-1.71, 4.93, 15.73], [0.0, 3.94, 18.64], [-1.71, 2.96, 20.05], [-1.71, 4.93, 21.45], [-0.03, 3.89, 24.36], [-1.74, 2.92, 25.71], [-1.8, 4.8, 27.31], [5.12, 0.98, 7.19], [-0.0, 5.9, 8.6], [3.41, 1.97, 10.01], [5.12, 0.98, 12.92], [3.41, 0.0, 14.32], [3.41, 1.97, 15.73], [5.12, 0.98, 18.64], [3.41, 0.0, 20.05], [3.41, 1.97, 21.45], [5.08, 0.96, 24.34], [3.36, -0.0, 25.7], [3.43, 1.88, 27.31], [3.41, 3.93, 7.19], [1.7, 2.94, 8.6], [1.7, 4.92, 10.01], [3.41, 3.94, 12.92], [1.71, 2.96, 14.32], [1.71, 4.93, 15.73], [3.41, 3.94, 18.64], [1.71, 2.96, 20.05], [1.71, 4.93, 21.45], [3.4, 3.9, 24.36], [1.68, 2.93, 25.75], [1.64, 4.99, 27.06], [1.78, 4.65, 40.82], [2.91, 2.68, 40.01], [4.05, 4.65, 39.21], [1.78, 4.65, 38.4], [2.91, 2.68, 37.6], [4.05, 4.65, 36.79], [1.78, 4.65, 35.99], [2.91, 2.68, 35.18], [4.05, 4.65, 34.38], [1.78, 4.65, 33.6], [2.92, 2.68, 32.76], [4.07, 4.66, 31.98], [1.78, 4.65, 31.27], [2.9, 2.7, 30.37], [4.13, 4.71, 29.59], [1.84, 4.53, 29.04], [1.78, 0.71, 40.82], [-0.5, 4.65, 40.01], [4.05, 0.71, 39.21], [1.78, 0.71, 38.4], [-0.5, 4.65, 37.6], [4.05, 0.71, 36.79], [1.78, 0.71, 35.99], [-0.5, 4.65, 35.18], [4.05, 0.71, 34.38], [1.78, 0.71, 33.57], [-0.5, 4.66, 32.77], [4.04, 0.72, 31.96], [1.79, 0.73, 31.1], [-0.46, 4.65, 30.38], [4.05, 0.72, 29.48], [1.76, 0.79, 28.55], [5.19, 2.68, 40.82], [6.32, 0.71, 40.01], [0.64, 2.68, 39.21], [5.19, 2.68, 38.4], [6.32, 0.71, 37.6], [0.64, 2.68, 36.79], [5.19, 2.68, 35.99], [6.32, 0.71, 35.18], [0.64, 2.68, 34.38], [5.19, 2.68, 33.57], [6.32, 0.72, 32.77], [0.63, 2.67, 31.98], [5.17, 2.69, 31.1], [6.3, 0.69, 30.39], [0.56, 2.62, 29.58], [5.14, 2.77, 28.57]], "largest_force_eV_per_A": 0.062}, "notes_on_the_results": {"warnings": ["The Fermi level has reached r²SCAN's own conduction band, whose carriers hold it back, so the barriers are less sure. The edges are read just behind the relaxed atoms."]}, "run_times": ["structure search with the learned potential PET-MAD and D3 (96 atoms): 178 s on 16 vCPUs (AMD EPYC).", "r²SCAN+rVV10 potentials and edges of a bulk crystal in our DFT code (3 atoms): 9 s on 16 vCPUs (Intel Xeon).", "HSE06 band edges of a bulk crystal in our DFT code (3 atoms): 12 s on 16 vCPUs (Intel Xeon).", "r²SCAN+rVV10 relaxation of a slab in our DFT code, 7 runs (48 to 96 atoms): 19 to 4,031 s each on 16 vCPUs (AMD EPYC).", "r²SCAN+rVV10 single point of a slab in our DFT code, 2 runs (96 atoms): 375 to 916 s each on 60 vCPUs (Intel Xeon).", "r²SCAN+rVV10 single point of a slab in our DFT code, 3 runs (48 atoms): 17 to 384 s each on 16 vCPUs (AMD EPYC, Intel Xeon)."]}